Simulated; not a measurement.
{"property": "how strain changes a point defect's energies", "host": "wurtzite GaN", "formula": "GaN", "defect": "Fe on a site of Ga paired with S on a site of N", "symbol": "Fe_Ga–S_N", "method": "Plane-wave PAW DFT, in a supercell of 300 sites with one k-point at Γ, Gaussian smearing of 0.01 eV and no symmetry, at 0 K and without vibrations, dispersion or spin–orbit coupling. Each charge starts from its own lowest site, structure and spin, which a search of many sites, rebonded shapes and random moves had found in r²SCAN and HSE06, without strain and with an older build. HSE06 relaxed the atoms to 0.005 eV/Å without strain, and to 0.01 at each strain of the series. DD-r²SCAN and r²SCAN each moved the atoms again, without strain. Each method has its own lattice and elastic constants, and its cutoff's middle is 510 eV in HSE06, 570 eV in DD-r²SCAN and 570 eV in r²SCAN. DD-r²SCAN is a dielectric-dependent global hybrid on r²SCAN, whose 18.4% of exact exchange is the inverse of r²SCAN's optical permittivity. G₀W₀ gives only the slope of the host's gap, on r²SCAN's orbitals and lattice and among 6×6×2 k-points, and warned that its gap or screening isn't converged. Each relaxed cell was searched for lower electronic states, with an open shell's net spin held. A strained one starts from the unstrained structure and magnetic order, so another form may come lower under strain. Dipoles come from the stress less the perfect supercell's, averaged over the defect's own symmetry. Charged formation energies have Kumagai and Oba's correction, with r²SCAN's static permittivity and its slope in the strain. Their dipoles take the band edge's own slope, in place of the program's estimated offset.", "known_error": "Against measurements, and as a share of their mean size, HSE06 missed the volumes of 12 dopants in Si, Ge, GaAs and diamond by 20% on average, the pressure shifts of 16 levels in Si, Ge, GaAs and InP by 19%, and the traceless dipoles of 6 defects in Si and diamond by 26%, with every clear sign right. Most of those levels' shifts are largely the band's own. No other host was checked, and so no oxide or nitride.", "definitions": "Strain and stress are positive in tension. The conventional cell's a lies along x and its b in the plane of x and y, and tensors are listed as xx, yy, zz, yz, xz and xy. The elastic dipole is minus the formation energy's slope in the strain, with the atoms' chemical potentials fixed. The relaxation volume is that energy's slope in the pressure, where 1 Å³ is 6.24 meV/GPa. It's the crystal's change of volume at a fixed number of sites. An atom's listed neighbours are only its nearest, and may leave out bonds that are over about a tenth longer. A charged defect's values depend on where its electrons go, and have the Fermi level tied to the valence band's top unless they name the conduction band. Where a strain splits either edge, dipoles and slopes take its mean, while the series takes the highest valence state and the lowest conduction one. Under biaxial strain the crystal is a film on the named plane with a free face, and under uniaxial stress a bar along the named direction with free sides, both by linear elasticity. Slopes are for the printed orientation under each equivalent plane or direction. The series takes at each sign the one that lowers the energy most, as if the defect could turn. Each charge is oriented and turned by itself, so the difference of two charges' printed slopes needn't be a level's. The values hold only for the printed form and its copies under the host's symmetry. Any form on an unlike site or along an unlike bond (basal instead of along c, or the reverse) wasn't strained, though it can lie close in energy and have slopes of the other sign.", "notes": [], "host_crystal": {"space_group": "P6_3mc", "a_b_c_Å": {"HSE06": [3.185, 3.185, 5.178], "DD-r²SCAN": [3.171, 3.171, 5.157], "r²SCAN": [3.184, 3.184, 5.184]}, "volume_per_atom_Å3": {"HSE06": 11.37, "DD-r²SCAN": 11.23, "r²SCAN": 11.38}, "bulk_modulus_GPa": {"HSE06": 199, "DD-r²SCAN": 209, "r²SCAN": 196}, "elastic_constants_in_HSE06_GPa": {"C11": 368, "C12": 134, "C13": 96, "C33": 402, "C44": 101, "C66": 117}, "band_gap_eV": {"HSE06": 3.22, "DD-r²SCAN": 3.81, "r²SCAN": 2.37}, "gap_under_pressure_meV_per_GPa": {"HSE06": 38.6, "DD-r²SCAN": 37.6, "r²SCAN": 35.7, "G₀W₀": 46.2}, "dipole_to_add_per_unit_charge_for_the_conduction_band_in_HSE06_eV": [5.9, 5.9, 11.2, 0.0, 0.0, 0.0]}, "states": [{"charge": 1, "net_spin_μB": 5, "structure_in_HSE06": {"point_group_within_0.04_Å": "3m", "in_words": "One Fe has 3 N at 1.93 Å and 1 S at 2.29 Å, and lies 0.42 Å from a site of Ga, which in the perfect crystal has 4 neighbours at a mean 1.95 Å. One S has 3 Ga at 2.26 Å and 1 Fe at 2.29 Å, and lies on a site of N, which in the perfect crystal has 4 neighbours at a mean 1.95 Å. The largest moments, in μB, are 3.98 on Fe, 0.17 on N, 0.17 on N and 0.17 on N.", "nearest_atoms_Å": ["Fe 0.00 0.00 -1.15", "S 0.00 0.00 1.15", "N 1.65 -0.95 -1.42", "N 0.00 1.91 -1.42", "N -1.65 -0.95 -1.42", "Ga 1.83 -1.05 1.96", "Ga 0.00 2.11 1.96", "Ga -1.83 -1.05 1.96"]}, "Bader_charges_and_volumes_in_HSE06": "Fe +1.55 e and 9.2 Å³; S -1.05 e and 20.7 Å³; the perfect host's Ga +1.69 e and 9.1 Å³; the perfect host's N -1.69 e and 13.7 Å³", "elastic_dipole_eV": {"HSE06": [18.1, 18.1, 12.9, 0.0, 0.0, 0.0], "DD-r²SCAN": [19.1, 19.1, 13.6, 0.0, 0.0, 0.0], "r²SCAN": [18.1, 18.1, 12.8, 0.0, 0.0, 0.0]}, "relaxation_volume_Å3": {"HSE06": 13.2, "DD-r²SCAN": 13.2, "r²SCAN": 13.3}, "relaxation_volume_with_the_Fermi_level_at_the_conduction_band_Å3": {"HSE06": 19.4, "DD-r²SCAN": 19.3, "r²SCAN": 19.0}, "slopes_of_the_formation_energy": {"meV_per_%_of_biaxial_strain": {"(0 0 1)": {"HSE06": -301, "DD-r²SCAN": -317, "r²SCAN": -301}}, "meV_per_%_of_strain_under_uniaxial_stress": {"[1 0 0], [1 1 0], [0 1 0]": {"HSE06": -102, "DD-r²SCAN": -107, "r²SCAN": -102}}}}, {"charge": 0, "net_spin_μB": 4, "structure_in_HSE06": {"point_group_within_0.04_Å": "m", "in_words": "One Fe has 3 N at 1.97 to 2.05 Å and 1 S at 2.29 Å, and lies 0.43 Å from a site of Ga, which in the perfect crystal has 4 neighbours at a mean 1.95 Å. One S has 3 Ga at 2.23 to 2.24 Å and 1 Fe at 2.29 Å, and lies on a site of N, which in the perfect crystal has 4 neighbours at a mean 1.95 Å. The largest moments, in μB, are 3.47 on Fe.", "nearest_atoms_Å": ["Fe 0.00 -0.04 -1.14", "S 0.00 0.04 1.14", "N 1.73 -0.95 -1.43", "N -1.73 -0.95 -1.43", "N 0.00 1.99 -1.43", "Ga 0.00 2.12 1.95", "Ga 1.81 -1.00 1.95", "Ga -1.80 -1.00 1.95"]}, "Bader_charges_and_volumes_in_HSE06": "Fe +1.21 e and 10.3 Å³; S -1.07 e and 20.5 Å³", "elastic_dipole_eV": {"HSE06": [18.7, 17.5, 15.7, 0.2, 0.0, 0.0], "DD-r²SCAN": [19.6, 18.3, 16.4, 0.2, 0.0, 0.0], "r²SCAN": [17.6, 16.4, 15.2, 0.2, 0.0, 0.0]}, "relaxation_volume_Å3": {"HSE06": 13.9, "DD-r²SCAN": 13.9, "r²SCAN": 13.4}, "slopes_of_the_formation_energy": {"meV_per_%_of_biaxial_strain": {"(0 0 1)": {"HSE06": -287, "DD-r²SCAN": -300, "r²SCAN": -269}}, "meV_per_%_of_strain_under_uniaxial_stress": {"[1 0 0]": {"HSE06": -105, "DD-r²SCAN": -109, "r²SCAN": -98}, "[1 1 0], [0 1 0]": {"HSE06": -94, "DD-r²SCAN": -97, "r²SCAN": -87}}}}], "levels": [{"transition": "(+1/0)", "above_the_valence_band_eV": {"HSE06": 1.88, "DD-r²SCAN": 2.22, "r²SCAN": 1.59}, "growth_of_its_distance_from_the_valence_band_meV_per_GPa": {"HSE06": 5, "DD-r²SCAN": 4, "r²SCAN": 0}, "growth_of_its_distance_from_the_conduction_band_meV_per_GPa": {"HSE06": 34, "DD-r²SCAN": 34, "r²SCAN": 35}}], "agreement_of_the_methods": "Each of the defect's volumes and slopes has 3 methods. Of the 10 that aren't close to zero, they agree on every sign, and their range is a median 5% of the largest size. They agree on the order of the charges' volumes.", "series_in_HSE06": {"hydrostatic_pressure": {"volume_change_%": [-1.5, 0.0, 1.5], "pressure_GPa": [3.09, 0.0, -2.88], "band_gap_eV": [3.341, 3.225, 3.11], "charge_+1": {"change_in_formation_energy_meV": [249, 0, -242], "the_same_at_the_conduction_band_meV": [365, 0, -357], "mean_distance_from_Fe_to_its_3_nearest_N_Å": [1.918, 1.926, 1.934], "mean_distance_from_S_to_its_3_nearest_Ga_Å": [2.248, 2.259, 2.27]}, "charge_0": {"change_in_formation_energy_meV": [262, 0, -257], "mean_distance_from_Fe_to_its_3_nearest_N_Å": [1.988, 1.998, 2.009], "mean_distance_from_S_to_its_3_nearest_Ga_Å": [2.225, 2.235, 2.246]}, "(+1/0)_above_the_valence_band_eV": [1.892, 1.878, 1.863]}, "biaxial_strain_on_(0 0 1)": {"strain_%": [-2.0, -1.0, 0.0, 1.0, 2.0], "stress_GPa": [-9.77, -4.71, 0.0, 4.37, 8.4], "volume_change_per_unit_strain": 1.52, "band_gap_eV": [3.321, 3.282, 3.225, 3.094, 2.944], "rise_of_the_valence_top_beyond_its_mean_slope_meV": [15, 4, 0, 62, 137], "charge_+1": {"change_in_formation_energy_meV": [614, 304, 0, -238, -461], "the_same_at_the_conduction_band_meV": [710, 361, 0, -369, -742], "mean_distance_from_Fe_to_its_3_nearest_N_Å": [1.9, 1.913, 1.926, 1.94, 1.955], "mean_distance_from_S_to_its_3_nearest_Ga_Å": [2.233, 2.245, 2.259, 2.273, 2.287]}, "charge_0": {"change_in_formation_energy_meV": [570, 286, 0, -287, -574], "mean_distance_from_Fe_to_its_3_nearest_N_Å": [1.965, 1.981, 1.998, 2.016, 2.035], "mean_distance_from_S_to_its_3_nearest_Ga_Å": [2.211, 2.223, 2.235, 2.249, 2.263]}, "(+1/0)_above_the_valence_band_eV": [1.834, 1.86, 1.878, 1.829, 1.765]}, "uniaxial_stress_along_[1 0 0]_unless_another_is_named": {"strain_%": [-1.0, 0.0, 1.0], "stress_GPa": [-3.15, 0.0, 3.02], "volume_change_per_unit_strain": 0.52, "band_gap_eV": [3.206, 3.225, 3.166], "rise_of_the_valence_top_beyond_its_mean_slope_meV": [39, 0, 36], "charge_+1": {"change_in_formation_energy_meV": [139, 0, -68], "the_same_at_the_conduction_band_meV": [120, 0, -127], "mean_distance_from_Fe_to_its_3_nearest_N_Å": [1.921, 1.926, 1.931], "mean_distance_from_S_to_its_3_nearest_Ga_Å": [2.254, 2.259, 2.264]}, "charge_0": {"direction": ["[1 1 0]", null, "[1 0 0]"], "change_in_formation_energy_meV": [89, 0, -107], "mean_distance_from_Fe_to_its_3_nearest_N_Å": [1.993, 1.998, 2.005], "mean_distance_from_S_to_its_3_nearest_Ga_Å": [2.231, 2.235, 2.24]}, "(+1/0)_above_the_valence_band_eV": [1.829, 1.878, 1.839]}}, "run_times": ["HSE06 relaxation and search for lower states of the perfect supercell, in the DFT code (300 atoms): 44 s on one H100.", "HSE06 relaxation and search for lower states, in the DFT code, 2 runs (300 atoms): 48 to 112 s each on one H100.", "HSE06 relaxations and searches for lower states under strain of the perfect supercell, in the DFT code, 4 runs (300 atoms): 83 to 145 s each on one H200.", "HSE06 relaxations and searches for lower states under strain, in the DFT code, 2 runs (300 atoms): 329 to 688 s each on one H100.", "DD-r²SCAN relaxation and search for lower states of the perfect supercell, in the DFT code (300 atoms): 58 s on one H200.", "DD-r²SCAN relaxation and search for lower states, in the DFT code, 2 runs (300 atoms): 72 to 137 s each on one H100.", "r²SCAN relaxation and search for lower states of the perfect supercell, in the DFT code (300 atoms): 103 s on 32 vCPUs (AMD EPYC).", "r²SCAN relaxation and search for lower states, in the DFT code, 2 runs (300 atoms): 235 to 553 s each on 32 vCPUs (AMD EPYC 9755)."]}